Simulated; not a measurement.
{"material": "P-3m1 SiTe₂(0001) on P4₂/mnm CoF₂(100)", "family": "metals on semiconductors and insulators", "design": {"substrate": "CoF2", "film": "SiTe2", "fit": 1}, "method": "One abrupt interface between two stoichiometric slabs in vacuum, at 0 K, with the film strained to the substrate. Indices are on the axes of each space group's standard setting. Each crystal was relaxed beforehand in r²SCAN+rVV10 in VASP. The learned potential PET-MAD ranked its faces and endings, and with D3 chose the arrangement, and but for magnetic metals and some other magnets set the film's thinning and inner displacements and each slab's far face, which DFT holds as they are. r²SCAN+rVV10 in our DFT code (PAW, 480 eV, dipole correction) relaxed up to 6 Å on each side of the interface, and the same atoms of each slab alone, for up to three pairs of endings. The values are those of the pair with the highest work of separation less the cost of its two cuts, which is the potential's less what the bare slabs gain in DFT. Band edges are those of the unstrained bulk crystals in HSE06, plus any spin–orbit shift from r²SCAN in VASP, lined up by the atoms' potentials in each slab's middle, and followed to the interface along any field there.", "check_against_measurements": {"summary": "The barriers were compared with published measurements on 249 pairs, whatever face was measured and with a pair's two barriers related by its measured gap, and were 0.45 eV off for electrons and 0.53 for holes (root mean square), with the largest misses on wide gaps. Their differences between two substrates under one metal beat predicting none, though for electrons only narrowly without the gaps of over 5 eV, but those between two metals on one substrate didn't: they were 0.44 eV off against 0.38, though 70% of those measured at 0.2 eV or more had the right sign. The works were compared with those of 62 pairs, mostly from liquid drops on ceramics or glass and then raised by 28% (the median by which the solid metals' calculated surface energies exceed their liquids' measured surface tensions), and were 0.76 J/m² too high on average, most of all on nitrides, SiC and diamond, and their differences were worse than predicting none (1.04 against 0.54 J/m²). The dipole is unchecked. Where two metals' barriers were calculated to differ by 0.65 eV or more, the measured difference was typically a third of that, so a ranking of metals is the calculation's, and may not hold in real contacts. The 25 electron barriers that were calculated at 0.6 eV or less, with 1.5 eV or more for holes, were 0.5 eV too low on average. About a fifth of the library was added after this comparison: most of its magnets, ordered alloys and semimetals, every crystal of over 24 atoms, and those with Pr, Nd or a noble gas. Eleven electron barriers with those metals, seven of them Cr's, were then 0.77 eV off, or 0.43 without Cr on BN, which was 2.2 eV too low. Three more were stopped unfinished.", "properties": {"electron barrier": {"bar": "missed, with an error in a change of substrate of 0.63 eV, against a bar of 0.40 and 1.31 for predicting no change", "least_change_taken_as_resolved": "0.65 eV"}, "hole barrier": {"bar": "missed, with an error in a change of substrate of 0.80 eV, against a bar of 0.40 and 1.71 for predicting no change", "least_change_taken_as_resolved": "0.8 eV"}}, "failed": {"a barrier's change between two metals on one substrate": "an error of 0.44 eV, against a bar of 0.40 and 0.38 for predicting no change", "work of separation": "an error in a change of 1.04 J/m², against a bar of 0.45 and 0.54 for predicting no change"}}, "known_limit": "Against measurements of liquid metals on crystals with a gap, this method's works of separation did worse than predicting no change. They are those of ideal, clean faces, and can be many times the measured ones, above all on diamond, SiC and nitrides.", "warnings": ["HSE06 can miss a magnet's gap by over 1 eV. It makes those of iron(III)'s and chromium(III)'s oxides too wide, and those of manganese(II)'s compounds too narrow.", "Nothing tests how far the two crystals would react in time, or whether this interface could be grown. Other faces, endings or oxygen contents can give very different values."], "caution": "Some of these results are doubtful; see the notes after them.", "substrate": {"formula": "CoF2", "space_group": "P4_2/mnm", "lattice_lengths_A": [4.632, 4.632, 3.179], "face": "(100)", "cells_in_the_ending": 1, "outer_planes_before_relaxing": "F, Co at 0.9 Å, F at 1.8 Å, F at 2.3 Å", "on_the_relaxed_bare_face": "each element's outermost atom lies at a depth of 0.0 Å for F and 1.0 Å for Co", "space_group_note": "The group is that without the spins. The cell was relaxed in a magnetic order of lower symmetry.", "hse06_gap_eV": 4.97, "r2scan_rvv10_gap_without_spin_orbit_coupling_eV": 1.71, "spin_orbit_coupling_included": false, "bare_ionisation_energy_eV": 8.06, "bare_electron_affinity_eV": 3.1}, "film": {"formula": "SiTe2", "space_group": "P-3m1", "lattice_lengths_A": [3.786, 3.786, 6.783], "face": "(0001)", "cells_in_the_ending": 1, "outer_planes_before_relaxing": "Te, Si at 1.6 Å", "on_the_relaxed_bare_face": "each element's outermost atom lies at a depth of 0.0 Å for Te and 1.6 Å for Si", "note": "The lattice lengths are the unstrained crystal's, and the bare levels the strained film's.", "bare_work_function_eV": 4.74}, "fit": "5 cells of SiTe₂(0001) on 4 of CoF₂(100), with [1-100] along [001], in 58.9 Å² and 126 atoms; the film is strained by −2.1% and −3.0% in the plane and +2.6% along its normal", "values": {"electron_barrier_eV": 1.98, "hole_barrier_eV": 2.98, "work_of_separation_J_per_m2": 0.26, "shortest_distance_across_A": 3.24, "interface_dipole_eV": -0.34}, "standard_errors": {}, "definitions": {"electron_barrier_eV": "The substrate's conduction edge less the Fermi level.", "hole_barrier_eV": "The Fermi level less the substrate's valence edge.", "work_of_separation_J_per_m2": "The energy to part the interface into two relaxed slabs, with the film still strained.", "shortest_distance_across_A": "The shortest distance between an atom of the substrate and one of the film.", "interface_dipole_eV": "How far joining raises the film's levels against the substrate's, from where a common vacuum level puts them."}, "search": ["the learned potential PET-MAD, with D3's dispersion, relaxed 32 placings, and has a work of separation of 0.31 J/m² for this one", "CoF₂ ends, before relaxing and in one cell of its face, in F, Co at 0.9 Å, F at 1.8 Å, F at 2.3 Å", "SiTe₂ ends, before relaxing and in one cell of its face, in Te, Si at 1.6 Å", "the potential has no spin, and was given Zn in place of Co"], "other_endings": [], "bonding": "shortest distance across 3.24 Å (Te–F, the film's atom first); contacts within 1.17 times their covalent radii and 0.7 Å of both atoms' shortest: none", "magnetism": ["bulk CoF₂ is antiferromagnetic, with 2.7 µB on Co, which came lowest from 7 collinear starts in VASP's r²SCAN before it was relaxed; longer and non-collinear orders weren't tried, and the real crystal's may differ", "in our DFT code's spheres, which differ from VASP's, its magnetic atoms nearest the interface have 2.5 µB on Co, against 2.5 µB on Co at the bare face; inside the slab they have 2.6 µB on Co", "CoF₂'s cells are counted as magnetic ones, and its slab's moments needn't cancel", "with spins started as in the bulk, the joined cell has 0.0 µB, and its parts 0.0"], "moments_of_the_structures_atoms_bohr_magnetons": [-0.09, -2.53, -0.01, 0.02, 2.58, 0.02, -0.02, -2.58, -0.02, 0.02, 2.58, 0.02, -0.02, -2.58, -0.02, 0.02, 2.58, 0.02, -0.02, -2.58, -0.02, 0.01, 2.53, 0.09, -0.09, -2.53, -0.01, 0.02, 2.58, 0.02, -0.02, -2.58, -0.02, 0.02, 2.58, 0.02, -0.02, -2.58, -0.02, 0.02, 2.58, 0.02, -0.02, -2.59, -0.02, 0.01, 2.54, 0.09, -0.09, -2.53, -0.01, 0.02, 2.58, 0.02, -0.02, -2.58, -0.02, 0.02, 2.58, 0.02, -0.02, -2.58, -0.02, 0.02, 2.58, 0.02, -0.02, -2.59, -0.02, 0.01, 2.53, 0.09, -0.09, -2.53, -0.01, 0.02, 2.58, 0.02, -0.02, -2.58, -0.02, 0.02, 2.58, 0.02, -0.02, -2.58, -0.02, 0.02, 2.58, 0.02, -0.02, -2.58, -0.02, 0.01, 2.54, 0.09, 0.0, -0.0, -0.0, 0.0, 0.0, 0.0, 0.0, -0.0, 0.0, 0.0, 0.0, 0.0, 0.0, -0.0, 0.0, 0.0, 0.0, 0.0, 0.0, 0.0, -0.0, 0.0, 0.0, 0.0, 0.0, 0.0, 0.0, 0.0, 0.0, 0.0], "structure": {"cell_A": [[-6.358, 0.0, 0.0], [-3.179, -9.263, 0.0], [0.0, 0.0, 44.8]], "symbols": "F Co F F Co F F Co F F Co F F Co F F Co F F Co F F Co F F Co F F Co F F Co F F Co F F Co F F Co F F Co F F Co F F Co F F Co F F Co F F Co F F Co F F Co F F Co F F Co F F Co F F Co F F Co F F Co F F Co F F Co F F Co F F Co F Te Si Te Te Si Te Te Si Te Te Si Te Te Si Te Te Si Te Te Si Te Te Si Te Te Si Te Te Si Te", "substrate_atoms": 96, "positions_from_the_learned_potential_A": [[-6.36, -2.94, 6.87], [-4.77, -2.36, 7.83], [-6.36, -1.3, 8.7], [-4.77, -3.67, 9.32], [-3.18, -9.26, 10.2], [-4.77, -0.93, 11.1], [-6.36, -3.24, 11.64], [-4.77, -2.32, 12.54], [-6.36, -1.41, 13.45], [-4.77, -3.72, 13.95], [-0.0, -0.0, 14.86], [-4.77, -0.91, 15.77], [-6.36, -3.23, 16.26], [-4.77, -2.32, 17.17], [-6.36, -1.41, 18.09], [-4.77, -3.72, 18.58], [0.0, 0.0, 19.49], [-4.77, -0.91, 20.43], [-6.36, -3.26, 20.97], [-4.77, -2.32, 21.82], [-6.36, -1.38, 22.75], [-4.77, -3.61, 23.35], [-6.36, -4.66, 24.18], [-4.75, -0.59, 25.2], [-3.18, -2.94, 6.87], [-1.59, -2.36, 7.83], [-3.18, -1.3, 8.7], [-1.59, -3.67, 9.32], [-6.36, -9.26, 10.2], [-1.59, -0.93, 11.1], [-3.18, -3.24, 11.64], [-1.59, -2.32, 12.54], [-3.18, -1.41, 13.45], [-1.59, -3.72, 13.95], [-3.18, -0.0, 14.86], [-1.59, -0.91, 15.77], [-3.18, -3.23, 16.26], [-1.59, -2.32, 17.17], [-3.18, -1.41, 18.09], [-1.59, -3.72, 18.58], [-3.18, 0.0, 19.49], [-1.59, -0.91, 20.43], [-3.18, -3.26, 20.97], [-1.59, -2.31, 21.82], [-3.18, -1.37, 22.74], [-1.59, -3.6, 23.36], [-3.18, -4.66, 24.18], [-1.59, -0.62, 25.17], [-6.36, -7.57, 6.87], [-4.77, -6.99, 7.83], [-6.36, -5.93, 8.7], [-4.77, -8.3, 9.32], [-6.36, -4.63, 10.2], [-4.77, -5.56, 11.1], [-6.36, -7.87, 11.64], [-4.77, -6.95, 12.54], [-6.36, -6.04, 13.45], [-4.77, -8.35, 13.95], [-6.36, -4.63, 14.86], [-4.77, -5.54, 15.77], [-6.36, -7.86, 16.26], [-4.77, -6.95, 17.17], [-6.36, -6.04, 18.09], [-4.77, -8.35, 18.58], [-6.36, -4.63, 19.49], [-4.77, -5.54, 20.43], [-6.36, -7.89, 20.97], [-4.77, -6.95, 21.82], [-6.36, -6.01, 22.75], [-4.76, -8.23, 23.36], [-3.18, -0.02, 24.17], [-4.77, -5.23, 25.19], [-3.18, -7.57, 6.87], [-7.95, -6.99, 7.83], [-3.18, -5.93, 8.7], [-7.95, -8.3, 9.32], [-3.18, -4.63, 10.2], [-7.95, -5.56, 11.1], [-3.18, -7.87, 11.64], [-7.95, -6.95, 12.54], [-3.18, -6.04, 13.45], [-7.95, -8.35, 13.95], [-3.18, -4.63, 14.86], [-7.95, -5.54, 15.77], [-3.18, -7.86, 16.26], [-7.95, -6.95, 17.17], [-3.18, -6.04, 18.09], [-7.95, -8.35, 18.58], [-3.18, -4.63, 19.49], [-7.95, -5.54, 20.42], [-3.18, -7.89, 20.96], [-7.95, -6.95, 21.82], [-3.18, -6.01, 22.75], [-7.95, -8.24, 23.35], [-6.35, -0.03, 24.18], [-7.95, -5.26, 25.18], [-2.18, -0.34, 37.93], [-4.3, -7.75, 36.29], [-6.43, -7.75, 34.63], [-2.2, -0.34, 31.24], [-4.31, -7.73, 29.59], [-6.43, -7.74, 27.92], [-5.36, -2.19, 37.93], [-4.3, -0.34, 36.29], [-6.43, -0.34, 34.63], [-5.37, -2.18, 31.24], [-4.31, -0.32, 29.56], [-6.43, -0.32, 27.98], [-5.36, -5.9, 37.93], [-4.3, -4.05, 36.29], [-6.43, -4.05, 34.63], [-5.38, -5.88, 31.24], [-4.31, -4.02, 29.56], [-6.43, -4.02, 27.95], [-2.18, -4.05, 37.93], [-1.13, -2.19, 36.29], [-3.25, -2.2, 34.63], [-2.19, -4.04, 31.25], [-1.14, -2.18, 29.57], [-3.25, -2.19, 27.92], [-8.54, -7.75, 37.93], [-7.48, -5.9, 36.29], [-3.25, -5.9, 34.63], [-8.54, -7.75, 31.25], [-7.49, -5.88, 29.56], [-3.25, -5.9, 27.96]], "relaxed_positions_A": [[-6.36, -2.94, 6.87], [-4.77, -2.36, 7.83], [-6.36, -1.3, 8.7], [-4.77, -3.67, 9.32], [-3.18, -9.26, 10.2], [-4.77, -0.93, 11.1], [-6.36, -3.24, 11.64], [-4.77, -2.32, 12.54], [-6.36, -1.41, 13.45], [-4.77, -3.72, 13.95], [0.0, 0.0, 14.86], [-4.77, -0.91, 15.77], [-6.36, -3.23, 16.26], [-4.77, -2.32, 17.17], [-6.36, -1.41, 18.09], [-4.77, -3.72, 18.58], [0.0, 0.0, 19.49], [-4.77, -0.92, 20.39], [-6.36, -3.24, 20.94], [-4.77, -2.3, 21.83], [-6.36, -1.35, 22.71], [-4.77, -3.61, 23.34], [-6.36, -4.66, 24.22], [-4.76, -0.67, 25.15], [-3.18, -2.94, 6.87], [-1.59, -2.36, 7.83], [-3.18, -1.3, 8.7], [-1.59, -3.67, 9.32], [-6.36, -9.26, 10.2], [-1.59, -0.93, 11.1], [-3.18, -3.24, 11.64], [-1.59, -2.32, 12.54], [-3.18, -1.41, 13.45], [-1.59, -3.72, 13.95], [-3.18, 0.0, 14.86], [-1.59, -0.91, 15.77], [-3.18, -3.23, 16.26], [-1.59, -2.32, 17.17], [-3.18, -1.41, 18.09], [-1.59, -3.72, 18.58], [-3.18, 0.0, 19.49], [-1.59, -0.92, 20.4], [-3.18, -3.24, 20.94], [-1.59, -2.3, 21.84], [-3.18, -1.34, 22.71], [-1.59, -3.61, 23.35], [-3.18, -4.66, 24.21], [-1.6, -0.7, 25.12], [-6.36, -7.57, 6.87], [-4.77, -6.99, 7.83], [-6.36, -5.93, 8.7], [-4.77, -8.3, 9.32], [-6.36, -4.63, 10.2], [-4.77, -5.56, 11.1], [-6.36, -7.87, 11.64], [-4.77, -6.95, 12.54], [-6.36, -6.04, 13.45], [-4.77, -8.35, 13.95], [-6.36, -4.63, 14.86], [-4.77, -5.54, 15.77], [-6.36, -7.86, 16.26], [-4.77, -6.95, 17.17], [-6.36, -6.04, 18.09], [-4.77, -8.35, 18.58], [-6.36, -4.63, 19.49], [-4.77, -5.55, 20.4], [-6.36, -7.88, 20.94], [-4.77, -6.94, 21.84], [-6.36, -5.98, 22.71], [-4.76, -8.24, 23.35], [-3.18, -0.02, 24.21], [-4.77, -5.31, 25.13], [-3.18, -7.57, 6.87], [-7.95, -6.99, 7.83], [-3.18, -5.93, 8.7], [-7.95, -8.3, 9.32], [-3.18, -4.63, 10.2], [-7.95, -5.56, 11.1], [-3.18, -7.87, 11.64], [-7.95, -6.95, 12.54], [-3.18, -6.04, 13.45], [-7.95, -8.35, 13.95], [-3.18, -4.63, 14.86], [-7.95, -5.54, 15.77], [-3.18, -7.86, 16.26], [-7.95, -6.95, 17.17], [-3.18, -6.04, 18.09], [-7.95, -8.35, 18.58], [-3.18, -4.63, 19.49], [-7.95, -5.55, 20.4], [-3.18, -7.87, 20.94], [-7.95, -6.94, 21.84], [-3.18, -5.98, 22.7], [-7.95, -8.24, 23.34], [-6.36, -0.04, 24.22], [-7.95, -5.34, 25.13], [-2.16, -0.35, 38.1], [-4.29, -7.76, 36.46], [-6.42, -7.76, 34.8], [-2.19, -0.33, 31.2], [-4.31, -7.74, 29.58], [-6.43, -7.74, 27.9], [-5.34, -2.2, 38.1], [-4.29, -0.35, 36.46], [-6.42, -0.35, 34.8], [-5.35, -2.17, 31.19], [-4.31, -0.32, 29.55], [-6.44, -0.31, 27.96], [-5.34, -5.9, 38.1], [-4.29, -4.05, 36.46], [-6.42, -4.05, 34.8], [-5.37, -5.88, 31.2], [-4.31, -4.03, 29.56], [-6.44, -4.02, 27.92], [-2.16, -4.05, 38.1], [-1.11, -2.2, 36.46], [-3.24, -2.2, 34.8], [-2.18, -4.03, 31.2], [-1.14, -2.18, 29.57], [-3.26, -2.2, 27.92], [-8.52, -7.76, 38.1], [-7.47, -5.9, 36.46], [-3.24, -5.91, 34.8], [-8.52, -7.73, 31.21], [-7.5, -5.89, 29.55], [-3.26, -5.9, 27.95]], "largest_force_eV_per_A": 0.058}, "notes_on_the_results": {"warnings": ["CoF₂'s d shells can be filled in several ways of nearly equal energy, and no lower one was sought, in the bulk or in a slab. Its gap and the work are less sure for that."]}, "run_times": ["structure search with the learned potential PET-MAD and D3 (126 atoms): 458 s on 16 vCPUs (AMD EPYC).", "r²SCAN+rVV10 potentials and edges of a bulk crystal in our DFT code (6 atoms): 6 s on 16 vCPUs (AMD EPYC).", "HSE06 band edges of a bulk crystal in our DFT code (6 atoms): 8 s on 16 vCPUs (AMD EPYC).", "r²SCAN+rVV10 relaxation of a slab in our DFT code, 3 runs (30 to 126 atoms): 49 to 1,216 s each on 16 vCPUs (AMD EPYC, Intel Xeon).", "r²SCAN+rVV10 single point of a slab in our DFT code, 2 runs (96 to 126 atoms): 309 to 1,393 s each on 60 vCPUs (Intel Xeon).", "r²SCAN+rVV10 single point of a slab in our DFT code (30 atoms): 23 s on 16 vCPUs (AMD EPYC)."]}